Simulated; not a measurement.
{"series": "Adsorption of the compounds MF3 on Si(100)-(2×1), with one NH₂ and one H on each dimer, and every NH₂ on the same side of the row", "what_changes": "the central atom M", "about": "These values are gathered from the members' own records, and the series may have further members that aren't given here. A pair of members is compared in the methods that have both. The methods disagree on it if two put it in opposite orders, each by more than any stated margin, and it's otherwise too close to tell if one is within that margin. Signs are counted likewise. A percentage is null where the mean size is within the margin. Agreement between methods doesn't show that they're right.", "quantities": [{"quantity": "adsorption energy, in eV", "methods_and_checks": ["Plane-wave PAW DFT, with one adsorbate in a periodic slab's cell. A learned potential proposed the poses, r²SCAN+rVV10 relaxed the best, and the other functionals took its lowest structure, which they relaxed again on metals and left as it was elsewhere, so another form may be lower in them. Each value is for the lowest structure found in which the adsorbate stays whole, counted from the clean slab and the free adsorbate, and is negative for binding. A member that reacted in every start, or in effect in its lowest structure, is missing. Reactions weren't searched for and no barrier was calculated, so a member with no remark on a lower product may be only metastable too. Members can also differ in their cell, as each one's coverage shows, and unlike surfaces in their slab's thickness and in how fully they're ended."], "members": [{"member": "BF3", "note": "0.8 per nm²; B bonded to the surface's N at 1.61 Å; its class is unchecked against measurements", "r²SCAN+rVV10": -1.45, "rev-vdW-DF2": -1.32, "RPBE-D3": -1.11, "HSE06-D3": -1.35, "ωB97M-V": -1.48}, {"member": "NF3", "note": "0.8 per nm²; no bond to the surface; the search also met a lower product of a reaction, at -11.21 eV in r²SCAN+rVV10; its class is unchecked against measurements", "r²SCAN+rVV10": -0.18, "rev-vdW-DF2": -0.15, "RPBE-D3": -0.1, "HSE06-D3": -0.13, "ωB97M-V": -0.18}, {"member": "ClF3", "note": "0.8 per nm²; Cl bonded to the surface's N at 2.05 Å, hydrogen-bonded; the search also met a lower product of a reaction, at -11.19 eV in r²SCAN+rVV10; its class is unchecked against measurements", "r²SCAN+rVV10": -1.21, "rev-vdW-DF2": -1.34, "RPBE-D3": -1.18, "HSE06-D3": -0.89, "ωB97M-V": -0.65}], "agreement": {"margin": 0.05, "all methods": {"on_each_member's_sign": {"agree": 3, "disagree": 0}, "on_each_pair's_order": {"agree": 2, "disagree": 1}}, "rev-vdW-DF2 against r²SCAN+rVV10": {"on_each_member's_sign": {"agree": 3, "disagree": 0}, "on_each_pair's_order": {"agree": 2, "disagree": 0, "too_close_to_tell": 1}, "mean_difference": 0.01, "mean_absolute_difference_as_percent_of_the_mean_size": 10.2, "mean_absolute_difference_in_changes_between_members_as_percent_of_their_mean_size": 20.5}, "RPBE-D3 against r²SCAN+rVV10": {"on_each_member's_sign": {"agree": 3, "disagree": 0}, "on_each_pair's_order": {"agree": 2, "disagree": 1}, "mean_difference": 0.15, "mean_absolute_difference_as_percent_of_the_mean_size": 15.8, "mean_absolute_difference_in_changes_between_members_as_percent_of_their_mean_size": 24.4}, "HSE06-D3 against r²SCAN+rVV10": {"on_each_member's_sign": {"agree": 3, "disagree": 0}, "on_each_pair's_order": {"agree": 3, "disagree": 0}, "mean_difference": 0.157, "mean_absolute_difference_as_percent_of_the_mean_size": 16.5, "mean_absolute_difference_in_changes_between_members_as_percent_of_their_mean_size": 21.3}, "ωB97M-V against r²SCAN+rVV10": {"on_each_member's_sign": {"agree": 3, "disagree": 0}, "on_each_pair's_order": {"agree": 3, "disagree": 0}, "mean_difference": 0.177, "mean_absolute_difference_as_percent_of_the_mean_size": 20.8, "mean_absolute_difference_in_changes_between_members_as_percent_of_their_mean_size": 46.5}}}]}